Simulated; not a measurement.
{"formula": "Ra2CdWO6", "space_group": "Fm-3m", "property": "Bader charges", "method": {"name": "r²SCAN, with Bader's analysis of the density", "program": "our DFT code", "known_error": "In our tests on over 100 crystals, our DFT code's and VASP's mean charges of an element differed by 0.01 e in the median, and by about 0.3 e at most, in perchlorates, where our DFT code's match a calculation with all the electrons."}, "notes": ["A Bader charge is not an oxidation state: in a salt it's usually smaller, and in an alloy it also counts how the atoms share the space.", "Our own script averages the atoms' charges, and gives any maximum of the density on a bond between two like atoms of a non-metal or metalloid to those atoms.", "The values leave out spin–orbit coupling.", "The remaining notes are on the crystal's structure and ground state.", "Nearly all the compounds of Ra from which the hull is built are copies of like elements' compounds, so a missing competing phase is likelier than usual.", "In a wide-gap oxide of Ti, V, Nb, Ta, Mo or W, the gap in r²SCAN is typically 0 to 15% below the measured edge of absorption, by our tests."], "structure": {"cell": {"a": 8.458}, "sites": [["Ra", "8c", 0.25, 0.25, 0.25], ["Cd", "4a", 0, 0, 0], ["W", "4b", 0.5, 0.5, 0.5], ["O", "24e", 0.272, 0, 0]], "relaxed_in": "r²SCAN", "starting_structure": "a guess, made by putting other elements into another crystal's structure, with its cell estimated from like compounds, by learned potentials and a fit to DFT's volumes"}, "values": {"mean_charges_e": {"Ra": 1.65, "Cd": 1.34, "W": 3.1, "O": -1.29}, "mean_basin_volumes_Å3": {"Ra": 25.1, "Cd": 13.6, "W": 8.5, "O": 13.2}}, "ground_state": {"method": "r²SCAN", "program": "our DFT code", "energy_above_hull_meV_per_atom": 0, "magnetic_order": "none"}, "run_times": {"this_property": ["Our DFT code, r²SCAN single point with Bader charges (10 atoms, 7×7×7 k-mesh): 14 s on 4 vCPUs (Intel Xeon)."]}}